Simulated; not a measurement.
{"property": "local vibrational modes of a defect", "host": "4H-SiC", "formula": "SiC", "defect": "Si on a site of C paired with an interstitial C", "symbol": "Si_C–C_i", "charge": "0", "space_group_of_the_host": "P6_3mc", "series": ["Local modes of an interstitial C paired with another defect, in 4H-SiC", "Local modes of Si_C–C_i in 4H-SiC, by charge", "Local modes of Si_C–C_i(0) across hosts"], "method": "Every value is calculated by DFT, and not measured, in the plane-wave PAW program VASP 6.6.1, and is in the meta-GGA r²SCAN unless it's under another method's name. The cell has 96 sites, on the lattice of r²SCAN in our DFT code, with one mean-value k-point, a cutoff of 500 eV and the PAW files C_GW_new and Si. Each run began with a rough one in PBEsol. The form and spin that it starts from were the lowest at this charge in HSE06, in a search of many sites, shapes and spins in our DFT code, on an earlier build, in which this charge is stable for some Fermi levels. That leaves out states whose carrier spreads into the host's bands. Such a search misses a lower form in about 4% of cases. r²SCAN relaxed that start, and moved the light atom (C#1) by ±0.02 Å along three axes. The other force constants began as the perfect supercell's in r²SCAN, with guessed springs for new bonds. Those that a local mode needs were then calculated, by further moves along it, until at least 95% of it lay along calculated moves. That analysis is by our own code. To compare methods, the screened hybrid HSE06 and the GGAs PBEsol and RPBE were each set to relax the defect in that cell, and to move it there along the highest of those modes, up to three (only the highest of a degenerate set), allowing for a small change in their shape. All keep that one lattice. Each method's own would change its values. There is no dispersion term, spin–orbit coupling, temperature or zero-point expansion of the lattice.", "lab_check": "For modes of heavier atoms, r²SCAN passed a check against 45 measured lines in semiconductors, with none in an oxide. It found no mode for one. Its harmonic values of the rest were 2.0% off on average and 9% at worst, and its changes between defects in one host were 8% off, with the right sign in 269 of the 270 that were over 3%. HSE06 was about 2% off, and PBEsol and RPBE 3 to 4% too low. Over both H and heavier atoms, 45 isotope shifts were 4.6% off. Most of the measured lines were read in abstracts, reviews and tables, and no mode in a gap of the host's bands was among them.", "known_error": "In 95 defects in oxides, nitrides and other crystals with wide gaps, a cell of about twice this size changed local modes by 0.5% on average and 2.6% at most, but for one that relaxed otherwise. A 2×2×2 k-mesh changed those of about 120 defects by 0.2% on average and 3% at most. Harder PAW files at 950 eV changed 115 defects' modes by 0.5% on average and 7% at most. Moving every atom changed three defects' by at most 0.2%. A mode near a band's edge can count as local in one cell and not in another, and one can be missed if it's weakly localised, above all in a gap, or if it lies mostly on a displaced neighbour. Under 1,000 cm⁻¹ HSE06's values, which come from its forces, are now and then rough. ", "definitions": "A local mode here lies outside the perfect crystal's phonon bands (over 1% above their top, or in a gap and 2.5% clear of them), and has at least 30% of its kinetic energy on the light atoms and their neighbours. The defect's other atoms may have modes of their own, which are given apart, and only where they were calculated and lie over 2% above the bands. The point group is that of the atoms within about 3 Å of the defect, to 0.05 Å. Modes that it makes degenerate are given as one, at their mean, since the cell's shape and its k-points can split them, and can lower the point group too. Wavenumbers are harmonic unless they're called anharmonic, and are for each element's commonest isotope. Whether a mode shows in infrared absorption or Raman scattering isn't calculated. A light atom's force constants and own wavenumbers are with every other atom held, along its three principal axes, and aren't lines of a spectrum. Its quartiles are those of the wavenumbers among which its kinetic energy along that axis is shared once all atoms move. Inside the host's bands these are rough, since they rest mostly on the perfect crystal's force constants, and are no sharp lines. A small v is a vacancy.", "structure_in_r²SCAN": {"shape": "One Si lies on a 4-fold site of C, with 1 C at 1.85 Å and 4 Si at 2.15 to 2.29 Å. One C lies between the sites, with 1 C at 1.48 Å and 3 Si at 1.77 to 1.85 Å. Those two atoms are 1.85 Å apart. Of the host's other atoms, these have drawn apart: Si–C from 1.88 to 2.69 Å.", "point_group": "C1", "atoms_Å": {"C#1": "0.000 0.000 0.000", "C#2": "-1.237 -0.543 0.593", "Si#3": "1.043 0.741 1.221", "Si#4": "-1.234 -0.561 -1.222", "Si#5": "0.712 0.582 -1.611", "Si#6": "0.791 2.679 -1.130", "Si#7": "2.571 -0.395 -1.117"}, "largest_force_left_eV/Å": 0.006}, "electrons_in_r²SCAN": {"net_spin_μB": 0, "least_gap_within_one_spin_at_the_k_point_eV": 1.38, "energies_of_other_net_spins_above_it_unrelaxed_eV": {"2 μB": 1.23}}, "top_of_the_host's_phonon_bands_in_r²SCAN": "956 cm⁻¹, from the force constants of a perfect cell of 160 sites. Those lack the long-range field of the longest longitudinal optical waves, which may lie higher, or in a gap. Without that field a gap among the optical bands can also close, and a mode in it then isn't listed.", "local_modes": [{"r²SCAN_wavenumber_cm⁻¹": 1265, "degeneracy": 1, "lies": "32% above the host's phonon bands", "motion": "It mainly stretches C#2–C#1.", "shares_of_its_kinetic_energy": {"C#1": 0.62, "C#2": 0.32, "Si#4": 0.03}, "moves_for_a_longest_of_1": {"C#1": "0.88 0.47 0.06", "C#2": "-0.55 -0.18 0.42", "Si#3": "-0.05 -0.04 -0.08", "Si#4": "-0.06 -0.03 -0.14"}, "changes_of_bonds_with_those_moves": {"C#1–C#2": 1.58, "C#1–Si#3": -0.86, "C#1–Si#4": 0.92, "C#1–Si#5": -0.48}, "direction_of_C#1's_move": "86° from the c axis", "isotopes_in_r²SCAN": [{"change": "¹³C in place of ¹²C at C#1", "wavenumber_cm⁻¹": 1235, "shift_cm⁻¹": -29.9}, {"change": "¹³C in place of ¹²C at C#2", "wavenumber_cm⁻¹": 1250, "shift_cm⁻¹": -14.8}], "by_method_cm⁻¹": {"r²SCAN": 1265, "HSE06": 1279, "PBEsol": 1243, "RPBE": 1231}, "methods'_range_as_%_of_their_mean": 3.8}, {"r²SCAN_wavenumber_cm⁻¹": 1010, "degeneracy": 1, "lies": "6% above the host's phonon bands, but so near them that the longest longitudinal optical waves, which the cell lacks, may reach it", "shares_of_its_kinetic_energy": {"C#1": 0.47, "C#2": 0.3, "Si#3": 0.08, "Si#4": 0.02}, "moves_for_a_longest_of_1": {"C#1": "-0.34 -0.23 -0.91", "C#2": "-0.52 -0.05 0.60", "Si#3": "0.15 0.11 0.19", "Si#4": "0.13 0.05 -0.03", "Si#5": "-0.05 -0.04 0.05"}, "changes_of_bonds_with_those_moves": {"C#1–C#2": 0.69, "C#1–Si#3": 1.19, "C#1–Si#4": -1.0, "C#1–Si#5": -0.66}, "direction_of_C#1's_move": "24° from the c axis", "isotopes_in_r²SCAN": [{"change": "¹³C in place of ¹²C at C#1", "wavenumber_cm⁻¹": 991, "shift_cm⁻¹": -18.5}, {"change": "¹³C in place of ¹²C at C#2", "wavenumber_cm⁻¹": 998, "shift_cm⁻¹": -12.0}], "by_method_cm⁻¹": {"r²SCAN": 1010, "HSE06": 1017, "PBEsol": 979, "RPBE": 982}, "methods'_range_as_%_of_their_mean": 3.9}, {"r²SCAN_wavenumber_cm⁻¹": 669, "degeneracy": 1, "lies": "in the gap between the host's phonon bands, from 627 to 740 cm⁻¹", "motion": "It's mostly a motion of other atoms, with under a tenth of its kinetic energy on C#1.", "shares_of_its_kinetic_energy": {"Si#5": 0.44, "Si#6": 0.21, "Si#7": 0.21}, "moves_for_a_longest_of_1": {"C#2": "-0.09 -0.02 -0.04", "Si#5": "-0.47 0.88 -0.03", "Si#6": "0.02 -0.66 -0.21", "Si#7": "0.56 -0.35 0.19"}, "changes_of_bonds_with_those_moves": {"C#1–Si#5": 0.13}, "isotopes_in_r²SCAN": [{"change": "³⁰Si in place of ²⁸Si at Si#5", "wavenumber_cm⁻¹": 659, "shift_cm⁻¹": -9.9}], "by_method_cm⁻¹": {"r²SCAN": 669, "HSE06": 671, "PBEsol": 645, "RPBE": 654}, "methods'_range_as_%_of_their_mean": 4.1}], "light_atoms_in_r²SCAN": [{"atom": "C#1", "neighbours_Å": {"C#2": 1.476, "Si#3": 1.769, "Si#4": 1.825, "Si#5": 1.855}, "principal_axes": [{"axis": "-0.85 -0.46 -0.24", "force_constant_eV/Å²": 53.7, "own_wavenumber_cm⁻¹": 1103, "quartiles_cm⁻¹": [1010, 1260, 1260]}, {"axis": "-0.23 -0.07 0.97", "force_constant_eV/Å²": 26.9, "own_wavenumber_cm⁻¹": 781, "quartiles_cm⁻¹": [450, 820, 1010]}, {"axis": "-0.47 0.88 -0.04", "force_constant_eV/Å²": 1.95, "own_wavenumber_cm⁻¹": 210, "quartiles_cm⁻¹": [120, 120, 200]}]}], "bonds_by_method_Å": {"C#1–C#2": {"r²SCAN": 1.476, "HSE06": 1.477, "PBEsol": 1.47, "RPBE": 1.479}}, "host_crystal": {"primitive_cell_Å": ["3.0779 0.0000 0.0000", "-1.5390 2.6655 0.0000", "0.0000 0.0000 10.0772"], "supercell_matrices": {"96 sites": [[4, 2, 0], [-2, 2, 0], [1, 2, 1]]}}, "run_times": ["r²SCAN relaxation, force constants and local modes, in VASP, in the small cell (97 atoms): 3,044 s on 16 vCPUs (AMD EPYC).", "HSE06 relaxation and displacements, in VASP, in the small cell (97 atoms): 1,296 s on 32 vCPUs (AMD EPYC).", "PBEsol relaxation and displacements, in VASP, in the small cell (97 atoms): 407 s on 16 vCPUs (AMD EPYC).", "RPBE relaxation and displacements, in VASP, in the small cell (97 atoms): 464 s on 16 vCPUs (AMD EPYC).", "r²SCAN single point at another spin, in VASP, in the small cell (97 atoms): 131 s on 16 vCPUs (AMD EPYC)."]}